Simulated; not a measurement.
{"film": "amorphous InGaZnO₄", "defect": "an oxygen vacancy", "series": "Oxygen vacancies in amorphous InGaZnO₄, from site to site", "method": "Plane-wave PAW DFT in our DFT code, at the one k-point (¼, ¼, ¼) and at the film's own fixed lattice. r²SCAN found the structures, with the middle of a smooth cutoff at 330 eV in the searches and then at 540 eV. HSE06, DD-PBE0 and HISS are single points at those structures, at 510 eV. DD-PBE0 has 1/ε∞ = 0.276 of exact exchange, by the film's calculated ε∞, and HISS is a double range-separated hybrid. An even number of electrons was relaxed without spin, and then tested for a lower magnetic state in r²SCAN, but in the hybrids only at saddles with a narrow gap. \"HSE06, relaxed\" is no single point, but has each structure converged again in HSE06. At each charge DFT relaxed starting structures about the site, and for a full shell that stayed there a learned potential proposed more. The lowest form at the site was taken, which needn't be the lowest in the cell. Where hops were searched, it then settled, step by step, into any lower minimum that it reaches with its electrons kept, either over less than 0.2 eV or, if that minimum is no hop away, by a way no higher than its lowest hop. Values are for the settled form unless they say otherwise. A vacancy lies at that O site of the perfect film which is left over when all O are matched to those by the least movement, so it can move while trapped electrons stay on some of the same metals. An ionised one often settles at another site, and its main level then includes that move. Annealing, which wasn't done, would let an ionised one find lower sites and the glass close up further about it, and so raise its levels. A hop moves an O or H by over 1.5 Å to another site, or changes what an H is bonded to. It keeps any trapped electrons at every minimum and saddle on its way, and in r²SCAN has a barrier back of at least 0.15 eV. Its barrier is r²SCAN's highest saddle over the start, with no zero-point energy or correction for images. Where it has several, those within 0.1 eV of that one were tested too, and some lower ones, as where its prefactor is large. Its rate adds the waiting time over any of them that lengthens the wait by a quarter or more in some method. An untested one may still be the slowest. A rate is along that one way, and counts no time in any minimum but the start. A hop's end may fall further. A single hop may be undone, so these aren't the activation energies of diffusion. Climbing-image nudged elastic bands (NEBs) ran towards the likeliest neighbouring minima. A saddle was sought at each hump, and any that converged was relaxed down both sides, until saddles, or NEBs with no hump, joined the two ends, or a few rounds had run. The lowest hops found are given, with each sort of end in turn. Rates are from harmonic transition-state theory with quantum modes and no thermal expansion, times Skodje and Truhlar's tunnelling factor for a parabolic barrier. A prefactor is one saddle's rate divided by exp(−barrier/kT), so it includes the zero-point energy, which the barrier leaves out. Every method's rate has r²SCAN's prefactor, in which any other mode within 15 cm⁻¹ of zero counts as 15. The modes are the whole cell's, at the lower cutoff. Structures and charges are r²SCAN's. In, Ga and Zn count as bonded to O within 2.65, 2.35 and 2.5 Å, and to H within 2.45, 2.2 and 2.25. A bond to O is broken or made if it passes that by 0.15 Å on both sides. Coordinates are in Å from the O, the vacant site, the H or the middle of two H.", "film's_making": "The film is modelled by 8 cubic, periodic and stoichiometric cells of 168 atoms, with no surface and no hydrogen of their own. A learned potential cooled each from a melt, at 10 K/ps from 1,900 to 700 K, at no pressure. r²SCAN relaxed the cells to zero pressure, though a cube keeps a shear stress of about 1 GPa, and aged them: it put a vacancy (neutral, and +2) or a proton at each O, or a hydride beside each metal atom, relaxed, undid that and relaxed again, and kept any form that was over 0.04 eV lower with no O–O or metal–metal bond. A wider search can still find lower ones. A sputtered or ALD film isn't made so, and its structure may differ.", "known_errors": "At 34 sites r²SCAN's search was repeated with twice the effort and another seed. Of their 50 lowest barriers, 37 stayed within 0.05 eV. The rest moved by a median of 24%, and three several-fold, mostly as the defect began in another form. At the full cutoff and with opposite finite differences, 12 hops' r²SCAN prefactors moved by 0.08 of a decade (root mean square; 20%), but the harmonic approximation itself wasn't tested. Converged again in cells eight times as large, in r²SCAN at the lower cutoff, 61 barriers moved by 0.10 eV (root mean square; 12% of their mean), and most where the defect rearranges the film widely. Nine more had saddles whose filled level lay over r²SCAN's conduction edge or within 0.3 eV of it, and at least four of those ionised. Even with their electrons kept at the defect, the nine fell by 25% on average (17% in HSE06 at those structures), and two by over 75%. At the same structures, 31 r²SCAN barriers differed in VASP by 0.05 eV (root mean square; 6%). Against the RPA at the same structures, 36 barriers of defects with H were on average 12% lower in r²SCAN, and 7 to 8% in HSE06 and DD-PBE0, while HISS's scattered by 12%. For 24 of bare vacancies, the root mean square difference was 5% in HSE06 and DD-PBE0, 10% in r²SCAN and 14% in HISS. ", "lab_check": "We found no measured barrier or rate that is known to be this defect's, so these values are unchecked. Models of films' anneals and transistors' drift that were built on like calculations have missed their tests against measurements.", "cell": {"atoms": "In24 Ga24 Zn24 O96", "side_Å": 12.85, "film's_density_g/cm³": 5.84}, "site": "cell 7, site 153 (InGaZn), an O that was chosen at random, apart from its cell's others", "charges": [{"charge": "+2", "start": {"vacant_O_site_in_the_perfect_film": {"its_metals_(and_how_many_O_each_has)": "Ga at 1.81 Å (4 O), Zn at 2.00 Å (4 O), In at 2.10 Å (5 O)", "Bader_charge_e": -1.3, "electron's_potential_energy_over_the_mean_at_O_eV": 0.12}}, "search": "12 relaxations at neighbouring places, 24 NEBs and 21 saddles", "hops": [{"hop": "the vacancy moves", "saddles_on_the_way": 7, "at_the_highest": "a rearrangement on the way", "film's_change": {"furthest_move": "O by 3.02 Å", "move_over_0.5_Å": "15 O, 2 Zn, 2 Ga and 4 In", "bonds_broken": "5 In–O, 4 Ga–O and 5 Zn–O", "bonds_made": "6 In–O, 3 Ga–O and 7 Zn–O"}, "saddle": {"its_unstable_mode_moves_most": "Zn", "moving_O's_metals": "Zn at 1.85 Å (4 O), Ga at 1.93 Å (6 O), In at 2.14 Å (6 O)", "atoms_within_3.5_Å_of_the_moving_O_xyz": "O 0.00 0.00 0.00; Zn -0.43 -0.48 -1.74; Ga -0.19 -1.43 1.29; In 1.15 1.54 0.95; O 1.14 -0.25 2.32; Zn -2.31 0.97 1.11; O -1.57 -0.41 2.25; O -1.51 -2.41 0.19; O 1.37 -2.56 0.43; O 1.55 -0.89 -2.46; In 2.72 -1.19 -0.70; O -0.58 2.11 2.14; O 2.95 0.97 -0.13; O -0.28 1.14 -2.91; O 0.43 3.25 -0.19; O -2.12 2.57 -0.05; In -0.73 2.86 -1.84", "imaginary_wavenumber_cm⁻¹": 73}, "end": {"metals_about_the_emptied_site": "In2Ga2"}, "end_over_the_start_eV": {"r²SCAN": -0.02, "HSE06": -0.11, "DD-PBE0": -0.14, "HISS": -0.3, "HSE06, relaxed": -0.15}, "barrier_eV": {"r²SCAN": 1.06, "HSE06": 1.12, "DD-PBE0": 1.13, "HISS": 1.2, "HSE06, relaxed": 1.12}, "barrier's_range_across_methods": {"eV": 0.14, "percent_of_their_mean": 12}, "repeats": [{"method": "r²SCAN in VASP 6.6.1, with its usual PAW potentials (In_d, Ga_d, Zn, O and H), at 600 eV and at the same k-point and structures. Where a filled level lies within 0.5 eV of the conduction edge, the lower of a singlet and a triplet is taken. A charged cell's PBEsol start warns of BRMIX, as it begins from neutral atoms.", "barrier_eV": 1.11}], "zero-point_change_eV": -0.02, "other_saddles_that_slow_it": [{"over_r²SCAN's_highest_eV": {"r²SCAN": -0.02, "HSE06": 0.01, "DD-PBE0": 0.02, "HISS": 0.08}, "imaginary_wavenumber_cm⁻¹": 109, "zero-point_change_eV": -0.04, "prefactor_THz": {"100 °C": 140.0, "250 °C": 120.0, "400 °C": 120.0}}, {"over_r²SCAN's_highest_eV": {"r²SCAN": -0.06, "HSE06": -0.02, "DD-PBE0": 0.01, "HISS": 0.18}, "imaginary_wavenumber_cm⁻¹": 64, "zero-point_change_eV": -0.06, "prefactor_THz": {"100 °C": 78.0, "250 °C": 59.0, "400 °C": 53.0}}, {"over_r²SCAN's_highest_eV": {"r²SCAN": -0.07, "HSE06": -0.1, "DD-PBE0": -0.1, "HISS": -0.11}, "imaginary_wavenumber_cm⁻¹": 105, "zero-point_change_eV": -0.01, "prefactor_THz": {"100 °C": 5.0, "250 °C": 5.0, "400 °C": 4.9}}, {"over_r²SCAN's_highest_eV": {"r²SCAN": -0.11, "HSE06": -0.16, "DD-PBE0": -0.16, "HISS": -0.24}, "imaginary_wavenumber_cm⁻¹": 44, "zero-point_change_eV": 0.0, "prefactor_THz": {"100 °C": 2.5, "250 °C": 2.7, "400 °C": 2.8}}], "rates": {"100 °C": {"prefactor_THz": 19.0, "log10_of_the_rate_per_second": {"r²SCAN": -1.3, "HSE06": -2.1, "DD-PBE0": -2.2, "HISS": -4.7, "HSE06, relaxed": -2.0}, "range_in_decades": 3.4}, "250 °C": {"prefactor_THz": 19.0, "log10_of_the_rate_per_second": {"r²SCAN": 2.6, "HSE06": 2.2, "DD-PBE0": 2.1, "HISS": 0.5, "HSE06, relaxed": 2.2}, "range_in_decades": 2.2}, "400 °C": {"prefactor_THz": 19.0, "log10_of_the_rate_per_second": {"r²SCAN": 4.8, "HSE06": 4.5, "DD-PBE0": 4.4, "HISS": 3.3, "HSE06, relaxed": 4.5}, "range_in_decades": 1.5}}, "notes": ["Its rates count the other saddles given too, while the barrier and the prefactor beside them are those of r²SCAN's highest alone. A height over it is from single points at both saddles, as the search left them, with spin tested only at a narrow gap. Relaxed HSE06 takes HSE06's."]}, {"hop": "the vacancy moves", "saddles_on_the_way": 5, "film's_change": {"furthest_move": "O by 2.32 Å", "move_over_0.5_Å": "9 O, 4 Zn, 1 Ga and 1 In", "bonds_broken": "4 In–O, 4 Ga–O and 4 Zn–O", "bonds_made": "6 In–O, 2 Ga–O and 6 Zn–O"}, "saddle": {"its_unstable_mode_moves_most": "O", "moving_O's_metals": "Ga at 1.90 Å (5 O), Zn at 1.92 Å (4 O), In at 2.06 Å (5 O)", "atoms_within_3.5_Å_of_the_moving_O_xyz": "O 0.00 0.00 0.00; Ga -1.75 -0.62 0.43; Zn 0.65 0.40 -1.76; In 0.98 -0.02 1.81; O -1.14 0.24 2.21; O 2.28 -0.54 -1.44; O -2.79 0.64 -0.48; O -2.06 -1.83 -1.27; Ga 0.10 3.07 0.16; O -0.80 0.89 -3.01; O -0.87 3.06 -1.33", "imaginary_wavenumber_cm⁻¹": 83}, "end": {"metals_about_the_emptied_site": "InGaZn2"}, "end_over_the_start_eV": {"r²SCAN": -0.2, "HSE06": -0.23, "DD-PBE0": -0.25, "HISS": -0.32, "HSE06, relaxed": -0.23}, "barrier_eV": {"r²SCAN": 1.1, "HSE06": 1.19, "DD-PBE0": 1.21, "HISS": 1.31, "HSE06, relaxed": 1.2}, "barrier's_range_across_methods": {"eV": 0.21, "percent_of_their_mean": 17}, "zero-point_change_eV": -0.05, "other_saddles_that_slow_it": [{"over_r²SCAN's_highest_eV": {"r²SCAN": -0.04, "HSE06": -0.07, "DD-PBE0": -0.08, "HISS": -0.11}, "imaginary_wavenumber_cm⁻¹": 73, "zero-point_change_eV": -0.02, "prefactor_THz": {"100 °C": 19.0, "250 °C": 19.0, "400 °C": 19.0}}, {"over_r²SCAN's_highest_eV": {"r²SCAN": -0.1, "HSE06": -0.09, "DD-PBE0": -0.07, "HISS": 0.07}, "imaginary_wavenumber_cm⁻¹": 64, "zero-point_change_eV": -0.06, "prefactor_THz": {"100 °C": 78.0, "250 °C": 59.0, "400 °C": 53.0}}], "rates": {"100 °C": {"prefactor_THz": 27.0, "log10_of_the_rate_per_second": {"r²SCAN": -1.6, "HSE06": -2.7, "DD-PBE0": -2.9, "HISS": -4.8, "HSE06, relaxed": -2.9}, "range_in_decades": 3.2}, "250 °C": {"prefactor_THz": 23.0, "log10_of_the_rate_per_second": {"r²SCAN": 2.6, "HSE06": 1.8, "DD-PBE0": 1.6, "HISS": 0.3, "HSE06, relaxed": 1.7}, "range_in_decades": 2.3}, "400 °C": {"prefactor_THz": 21.0, "log10_of_the_rate_per_second": {"r²SCAN": 4.9, "HSE06": 4.3, "DD-PBE0": 4.1, "HISS": 3.1, "HSE06, relaxed": 4.2}, "range_in_decades": 1.7}}, "notes": ["Its rates count the other saddles given too, while the barrier and the prefactor beside them are those of r²SCAN's highest alone. A height over it is from single points at both saddles, as the search left them, with spin tested only at a narrow gap. Relaxed HSE06 takes HSE06's."]}, {"hop": "the vacancy moves", "saddles_on_the_way": 5, "at_the_highest": "a rearrangement on the way", "film's_change": {"furthest_move": "O by 1.72 Å", "move_over_0.5_Å": "17 O, 1 Ga, 2 Zn and 3 In", "bonds_broken": "6 In–O, 3 Ga–O and 7 Zn–O", "bonds_made": "6 In–O, 3 Ga–O and 7 Zn–O"}, "saddle": {"its_unstable_mode_moves_most": "O", "moving_O's_metals": "Zn at 2.04 Å (4 O), Zn at 2.11 Å (4 O), Zn at 2.14 Å (4 O), In at 2.22 Å (6 O)", "atoms_within_3.5_Å_of_the_moving_O_xyz": "O 0.00 0.00 0.00; Zn 0.78 1.88 -0.21; Zn -0.96 -1.87 0.22; Zn 1.85 -1.04 0.32; In -0.90 0.12 -2.03; Ga -1.21 1.01 1.85; O 0.30 1.97 1.73; O 0.80 -2.59 0.16; O -2.32 -1.22 -1.05; O -0.70 2.29 -1.59; O -2.57 1.13 0.71; O 2.78 -0.05 1.73; O 3.09 -0.75 -1.10; Zn 1.58 0.94 2.85; O 0.78 0.24 -3.31; O 2.61 2.26 -0.44", "imaginary_wavenumber_cm⁻¹": 88}, "end": {"metals_about_the_emptied_site": "InGaZn2"}, "end_over_the_start_eV": {"r²SCAN": 0.9, "HSE06": 0.87, "DD-PBE0": 0.86, "HISS": 0.82}, "barrier_eV": {"r²SCAN": 1.18, "HSE06": 1.21, "DD-PBE0": 1.21, "HISS": 1.23, "HSE06, relaxed": 1.2}, "barrier's_range_across_methods": {"eV": 0.05, "percent_of_their_mean": 4}, "zero-point_change_eV": 0.0, "rates": {"100 °C": {"prefactor_THz": 3.3, "log10_of_the_rate_per_second": {"r²SCAN": -3.4, "HSE06": -3.8, "DD-PBE0": -3.8, "HISS": -4.0, "HSE06, relaxed": -3.7}, "range_in_decades": 0.6}, "250 °C": {"prefactor_THz": 3.5, "log10_of_the_rate_per_second": {"r²SCAN": 1.2, "HSE06": 0.9, "DD-PBE0": 0.9, "HISS": 0.7, "HSE06, relaxed": 0.9}, "range_in_decades": 0.5}, "400 °C": {"prefactor_THz": 3.6, "log10_of_the_rate_per_second": {"r²SCAN": 3.7, "HSE06": 3.5, "DD-PBE0": 3.5, "HISS": 3.4, "HSE06, relaxed": 3.5}, "range_in_decades": 0.4}}, "notes": ["At the end, relaxing in HSE06 led to another structure, with a move of 1.8 Å, so that has no value."]}]}, {"charge": "0", "start": {"vacant_O_site_in_the_perfect_film": {"its_metals_(and_how_many_O_each_has)": "Ga at 1.81 Å (4 O), Zn at 2.00 Å (4 O), In at 2.10 Å (5 O)", "Bader_charge_e": -1.3, "electron's_potential_energy_over_the_mean_at_O_eV": 0.12}, "trapped_electrons": {"of_the_highest_filled_level": "Ga with 3 O has 17% (and gains 0.61 e), In with 3 O has 15% (and gains 0.57 e)", "closest_of_those_metals": "Ga–In at 2.64 Å, against 3.52 in the perfect film"}}, "search": "13 relaxations at neighbouring places, 21 NEBs and 19 saddles", "ionising": "It can give electrons to the conduction band. In r²SCAN the lowest such way found has its top 0.84 eV over the start. That is only an upper bound, and has no rate, since the band lies well over its true edge at this k-point. That way is lower than any hop that was found at this charge, so in r²SCAN it would probably ionise first.", "hops": [{"hop": "the vacancy moves", "saddles_on_the_way": 2, "film's_change": {"furthest_move": "O by 3.38 Å", "move_over_0.5_Å": "4 O, 1 In, 3 Zn and 1 Ga", "bonds_broken": "4 In–O, 2 Ga–O and 3 Zn–O", "bonds_made": "2 In–O, 1 Ga–O and 3 Zn–O"}, "saddle": {"its_unstable_mode_moves_most": "O", "moving_O's_metals": "Zn at 1.91 Å (4 O), Zn at 1.91 Å (4 O), In at 2.21 Å (6 O)", "atoms_within_3.5_Å_of_the_moving_O_xyz": "O 0.00 0.00 0.00; Zn 0.76 -0.29 -1.73; Zn 0.46 1.69 0.77; In -1.27 -1.04 1.48; O -0.45 1.14 2.47; Ga -2.23 1.63 0.05; Zn -2.04 -1.03 -1.56; O 0.61 -1.60 2.30; O -0.46 -1.66 -2.40; O -0.81 2.83 -0.32; O -2.31 -2.21 -0.01; O 2.79 -1.51 0.39; O -0.12 1.06 -3.04; Ga 1.59 -2.69 1.25; Zn 1.00 0.08 3.34", "imaginary_wavenumber_cm⁻¹": 153}, "end": {"trapped_electrons": {"of_the_highest_filled_level": "Zn with 4 O has 13% (and gains 0.47 e), Ga with 3 O has 12% (and gains 0.64 e), Zn with 3 O has 8% (and gains 0.19 e)", "closest_of_those_metals": "Zn–Ga at 2.44 Å, against 3.16 in the perfect film"}, "metals_about_the_emptied_site": "InGaZn2"}, "end_over_the_start_eV": {"r²SCAN": 0.37, "HSE06": 0.4, "DD-PBE0": 0.4, "HISS": 0.38, "HSE06, relaxed": 0.38}, "barrier_eV": {"r²SCAN": 2.36, "HSE06": 2.73, "DD-PBE0": 2.89, "HISS": 3.29, "HSE06, relaxed": 2.72}, "barrier's_range_across_methods": {"eV": 0.93, "percent_of_their_mean": 33}, "zero-point_change_eV": -0.09, "rates": {"100 °C": {"prefactor_THz": 2300.0, "log10_of_the_rate_per_second": {"DD-PBE0": -23.7}}, "250 °C": {"prefactor_THz": 1600.0, "log10_of_the_rate_per_second": {"DD-PBE0": -12.6}}, "400 °C": {"prefactor_THz": 1400.0, "log10_of_the_rate_per_second": {"DD-PBE0": -6.5}}}, "notes": ["At the saddle, in r²SCAN, HSE06, HISS and relaxed HSE06, the highest filled level lies over the conduction edge or within 0.3 eV of it, so in a larger cell the band may take its electrons.", "At the saddle, in HSE06, DD-PBE0 and HISS, two electrons are unpaired, though the structure was found without spin.", "At the saddle, the program warns of gap_may_close in HSE06, DD-PBE0 and HISS.", "Its prefactor is unusually large, as the modes are much softer at the saddle. The harmonic rate may be too high, or another of its saddles may limit it."]}, {"hop": "the vacancy moves", "saddles_on_the_way": 2, "film's_change": {"furthest_move": "O by 3.19 Å", "move_over_0.5_Å": "5 O, 2 Zn and 1 In", "bonds_broken": "3 In–O, 2 Ga–O and 4 Zn–O", "bonds_made": "1 In–O, 1 Ga–O and 3 Zn–O"}, "saddle": {"its_unstable_mode_moves_most": "O", "moving_O's_metals": "Zn at 1.98 Å (4 O), In at 2.03 Å (4 O), Zn at 2.42 Å (5 O)", "atoms_within_3.5_Å_of_the_moving_O_xyz": "O 0.00 0.00 0.00; Zn 0.53 0.57 1.82; In -1.34 -1.35 0.71; Zn 0.74 2.30 -0.10; O -0.71 2.15 1.24; Zn 1.10 0.24 -2.37; Ga 1.47 -2.17 0.85; O 2.08 1.44 -1.17; O 2.69 -1.17 -0.26; O -0.16 -1.11 -2.78; O -2.43 -1.76 -1.02; Zn -1.93 -0.62 -2.46; Ga -1.98 2.49 -0.38; O 2.47 1.04 1.79; Ga 3.24 0.67 0.15; O 0.51 -3.34 -0.41", "imaginary_wavenumber_cm⁻¹": 35}, "end": {"trapped_electrons": {"of_the_highest_filled_level": "Ga with 3 O has 21% (and gains 0.71 e), In with 4 O has 13% (and gains 0.45 e)", "closest_of_those_metals": "Ga–In at 2.72 Å, against 3.34 in the perfect film"}, "metals_about_the_emptied_site": "InGaZn2"}, "end_over_the_start_eV": {"r²SCAN": 0.1, "HSE06": 0.07, "DD-PBE0": 0.05, "HISS": -0.07, "HSE06, relaxed": 0.06}, "barrier_eV": {"r²SCAN": 2.71, "HSE06": 2.78, "DD-PBE0": 2.83, "HISS": 2.98}, "barrier's_range_across_methods": {"eV": 0.27, "percent_of_their_mean": 10}, "repeats": [{"method": "r²SCAN in VASP 6.6.1, with its usual PAW potentials (In_d, Ga_d, Zn, O and H), at 600 eV and at the same k-point and structures. Where a filled level lies within 0.5 eV of the conduction edge, the lower of a singlet and a triplet is taken. A charged cell's PBEsol start warns of BRMIX, as it begins from neutral atoms.", "barrier_eV": 2.73}], "zero-point_change_eV": -0.02, "rates": {"100 °C": {"prefactor_THz": 48.0, "log10_of_the_rate_per_second": {"r²SCAN": -22.9, "HSE06": -23.9, "DD-PBE0": -24.5, "HISS": -26.6}, "range_in_decades": 3.7}, "250 °C": {"prefactor_THz": 49.0, "log10_of_the_rate_per_second": {"r²SCAN": -12.4, "HSE06": -13.1, "DD-PBE0": -13.5, "HISS": -15.0}, "range_in_decades": 2.6}, "400 °C": {"prefactor_THz": 49.0, "log10_of_the_rate_per_second": {"r²SCAN": -6.6, "HSE06": -7.2, "DD-PBE0": -7.5, "HISS": -8.6}, "range_in_decades": 2.1}}, "notes": ["At the saddle, a run in relaxed HSE06 failed."]}]}], "note_on_the_runs": "A run of rough relaxations has up to four, with the time of all and the steps of the longest.", "run_times": ["rough r²SCAN relaxations of a search, in our DFT code, 7 runs (167 atoms): 49 to 358 s each on 8 vCPUs (AMD EPYC).", "rough r²SCAN bands, with their saddles and descents, in our DFT code, 45 runs (167 atoms): 114 to 1,629 s each on 8 vCPUs (AMD EPYC, Intel Xeon).", "r²SCAN saddle search and single point, in our DFT code, 6 runs (167 atoms): 221 to 682 s each on 8 vCPUs (AMD EPYC, Intel Xeon).", "single points in HSE06, DD-PBE0, HISS, with the search for lower states, in our DFT code, 6 runs (167 atoms): 37 to 48 s each on one H200.", "HSE06 saddle search and single point, in our DFT code, 3 runs (167 atoms): 26 to 28 s each on one H200.", "r²SCAN relaxation and single point, in our DFT code, 6 runs (167 atoms): 159 to 494 s each on 8 vCPUs (AMD EPYC, Intel Xeon).", "HSE06 relaxation and single point, in our DFT code, 3 runs (167 atoms): 22 to 24 s each on one H200.", "the whole cell's rough r²SCAN force constants, by finite differences, in our DFT code, 5 runs (167 atoms): 145 to 195 s each on one H200.", "single points in HSE06, DD-PBE0, HISS, with the search for lower states, in our DFT code, 4 runs (167 atoms): 37 to 264 s each on one H100.", "HSE06 saddle search and single point, in our DFT code (167 atoms): 64 s on one H100.", "HSE06 relaxation and single point, in our DFT code, 2 runs (167 atoms): 23 to 26 s each on one H100.", "the whole cell's rough r²SCAN force constants, by finite differences, in our DFT code, 6 runs (167 atoms): 177 to 282 s each on one H100.", "single points in r²SCAN, HSE06, DD-PBE0, HISS, with the search for lower states, in our DFT code, 7 runs (167 atoms): 47 to 73 s each on one H100."]}